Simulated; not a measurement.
{"formula": "Sr2Bi2O7", "space_group": "Imma", "property": "surface energy and band edges", "of": {"face": "(1 0 1)", "terminations": ["half a plane of O, with 2 O at 0.26 Å and O at 0.71 Å beneath it as cut", "half a plane of O, with 2 O at 0.41 Å and SrBi3 at 1.25 Å beneath it as cut"]}, "method": {"name": "r²SCAN on a slab", "program": "dft"}, "notes": ["The cut leaves half of one plane on each side, and a face that ends in a whole plane can have very different values.", "The cut breaks 15.0 Sr–O (2.40 to 2.84 Å) and 6.7 Bi–O (2.05 to 2.14 Å) bonds per nm², for the two new faces together.", "The slab's two sides differ, so its energy and stress are their means, and any pair of numbers is in the order of the terminations.", "The slab is bare and stoichiometric. A learned potential (PET-OMat) chose its cut.", "The values leave out spin–orbit coupling."], "caution": "Some of these results are doubtful; see the notes after them.", "values": {"mean_surface_energy_J_per_m2": null, "ionisation_energy_eV": null, "electron_affinity_eV": null}, "structure": {"cell": {"a": 7.814, "b": 10.811, "c": 7.892}, "sites": [["Sr", "4a", 0, 0, 0], ["Sr", "4c", 0.25, 0.25, 0.25], ["Bi", "4b", 0, 0, 0.5], ["Bi", "4d", 0.25, 0.25, 0.75], ["O", "4e", 0, 0.25, 0.8526], ["O", "8h", 0, 0.0949, 0.2747], ["O", "16j", 0.2115, 0.1185, 0.5599]], "relaxed_in": "r²SCAN", "starting_structure": "a guess, made by putting other elements into another crystal's structure, and relaxing or resizing it with learned potentials", "slab": {"atoms": 132, "thickness_A": 16.7, "surface_cell": {"a": 7.75, "b": 15.5, "gamma": 88.5}}}, "ground_state": {"method": "r²SCAN", "program": "dft", "energy_above_hull_meV_per_atom": 0, "magnetic_order": "none"}, "notes_on_the_results": {"notes": ["As cut, the slab has an electric field inside, from a polar cut or from charge that passes between its sides, and it wasn't relaxed. Another termination of this face needn't have one. Such a field tilts a slab's levels, and makes its energy depend on its thickness. So its figures are unreliable, and none is given as a value.", "The remaining notes are on the crystal's structure and ground state.", "At its size, the gap in r²SCAN is typically 20 to 40% too narrow, by our tests, and can be under half the real one."], "on_the_method": {"known_error": "None applies, since it gives no value."}}, "run_times": {"this_property": ["The learned potential PET-OMat, first guess at the structure, which DFT may not use (22 atoms): 14 s on 4 vCPUs (AMD EPYC).", "The learned potential PET-OMat, screening and relaxations of candidate slabs, 5 runs (at most 128 atoms): from 2.1 min (1 face) to 8.6 min (12 faces) on 16 vCPUs, summing to 19 min.", "r²SCAN single point, 27 runs: from 28 s (44 atoms, 56 k-points) to 13 min (132 atoms, 35 k-points, cell with vacuum) on 16 vCPUs (AMD EPYC), summing to 85 min.", "r²SCAN single point, 4 runs (22 atoms): from 28 s (96 k-points) to 52 s (112 k-points) on 4 vCPUs (AMD EPYC), summing to 2.4 min.", "r²SCAN relaxation in a fixed cell, 3 runs (cell with vacuum): from 79 s (66 atoms, 9 k-points, 8 steps) to 5.9 min (110 atoms, 20 k-points, 6 steps) on 16 vCPUs (AMD EPYC), summing to 9.7 min.", "r²SCAN single point with band energies (110 atoms, 35 k-points, bands at 14 k-points, cell with vacuum): 9.9 min on 16 vCPUs (AMD EPYC).", "r²SCAN single point with band energies, 2 runs (22 atoms, bands at 1 k-point): 16 s (48 k-points) and 18 s (4×4×4 k-mesh) on 4 vCPUs (AMD EPYC).", "HSE06 single point with band energies (22 atoms, 48 k-points, bands at 3 k-points): 45 s on 16 vCPUs (AMD EPYC).", "HSE06 single point (66 atoms, 6 k-points, cell with vacuum): 2.6 h on 16 vCPUs (AMD EPYC).", "Together these used 75 vCPU-hours.", "These runs were for 8 cuts of its faces together."]}}